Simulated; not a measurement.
{"what": "One Ar atom of 50 eV hits Si(100)-(2×1), with one Br on each dimer atom, at 30° from the normal, as an ion from a plasma would", "aimed_at": "point 1 of an evenly scattered sequence, travelling at 198° from the x axis", "series": "Other records change one of the energy, the projectile, the angle, the aim and the surface.", "method": "Born–Oppenheimer dynamics on r²SCAN forces from plane-wave PAW DFT in VASP, at a cutoff of 400 eV, with the PAW files Si_GW, H_GW, Br_GW and Ar_GW, the Γ point, Gaussian smearing of 0.08 eV and no dipole correction. Our script moved the atoms by velocity Verlet, with a varying time step. The slab was relaxed in r²SCAN, to forces of 0.04 eV/Å, and starts at rest, with no thermal or zero-point motion. The Ar arrives as a neutral atom with 50 eV far from the surface, and stands for an ion that has been neutralised on its way in. The atoms at the slab's back are on weak springs, with friction and a mass of at least 16 daltons, so that they take up the shock as a deep solid would. Atoms over 6.1 Å to the side of the first contact have a weaker friction, which takes up what would have spread sideways, unless the projectile has touched them or they're off their sites. Spin-polarised states are tried as atoms come loose. They're also tried every 70 steps while a bond is broken. From 278 fs on, up to 32 more trials come every four steps while a recoil of B, C, N, O, S, Se, Mo or W that has been torn from its bonds has no moment, or has come back with a high spin (when a lower one is tried), and up to 20 of them every ten steps while a bond is broken and there's no spin. A torn recoil counts as loose. If a trial's state is lower, and the atom or group that gains the moment is loose, that gets the difference back as motion, having been pulled back by too high a state. Otherwise the difference is lost. Whatever comes clear of the slab is taken out of the cell, and its energy is corrected for the rest of its way by calculating it and the slab apart. The run ends 60 fs after the last atom had 1 eV or was on its way out, or at a limit of time or steps. It goes on for up to 510 fs after the hardest collision while a halogen, or a projectile heavier than He, is driven in and most of the energy is potential, since it may then rebound. If a bond has changed, an atom other than H is over 2 Å from its place, or the slab has gained or lost an atom, it's then relaxed with its back held, which is a sudden quench. Any fall to another spin state that VASP made by itself, between trials, counts in the total's error.", "surface": "The slab was cut from the bulk crystal, with 7 atomic layers and an H-capped back. The lowest 2 layers and their H are held. For this impact it was repeated sideways, to 2 times the area and thickened by 2.7 Å of its crystal. The cell is Si₁₄₄Br₁₆H₃₂, over 236 Å², and 13.7 Å thick. Here only 64 atoms count as its back, and the rest are free.", "known_errors": "This is one trajectory, and no yield or mean. The first collision changes smoothly with the aim and the energy, but what leaves and what damage stays can change wholly with a shift of a few tenths of an Å, as a real surface's vibrations would bring. The surface is undamaged, where one under a plasma is soon disordered. The electrons stay in their ground state, so an ion's neutralisation energy and any heating of the electrons are left out. Along the part of its path that lies no more than 1 Å outside the slab, Lindhard and Scharff's formula puts the projectile's loss to them at 2.2 eV (4% of its energy), which is only a rough guide for so slow an atom. The usual cells' sizes and frictions were tested with the learned potential NEP89 and a ZBL repulsion, on 780 impacts of Ar at 25 to 75 eV on 13 surfaces, against cells of about 800 to 1,500 atoms, which for the amorphous ones were wider but no deeper. The projectile's fate was the same in 97%, and the energy that it kept differed by a mean 0.4% of the impact's. Where either cell lost an atom off its top, both lost as many in about 70%. The counts of broken bonds differed by 28% of their mean. This sort of impact hasn't been checked against measurements.", "depths": "Depths count down from the host's top, which is the highest atom of its own elements in the slab at rest, outside any loose molecule, and are negative above that. Bonds are judged by distance.", "first_atoms_near_the_line_of_flight_in_r²SCAN": [{"atom": "Br", "depth_Å": -2.1, "off_the_line_by_Å": 1.79, "bonded_to": "1 Si", "its_shortest_bond_Å": 2.22, "Bader_charge_e": -0.65}, {"atom": "Si", "depth_Å": 0.0, "off_the_line_by_Å": 1.4, "bonded_to": "3 Si and 1 Br", "its_shortest_bond_Å": 2.22, "Bader_charge_e": 0.69}, {"atom": "Si", "depth_Å": 0.01, "off_the_line_by_Å": 1.6, "bonded_to": "3 Si and 1 Br", "its_shortest_bond_Å": 2.22, "Bader_charge_e": 0.57}, {"atom": "Si", "depth_Å": 2.69, "off_the_line_by_Å": 1.53, "bonded_to": "4 Si", "its_shortest_bond_Å": 2.33}], "outcome_in_r²SCAN": "The Ar is reflected, and keeps 1.62 eV (3.2% of its energy). Knocked off the top: Br. Once relaxed, the slab's remaining atoms are within 0.3 Å of their places, and no bond between them is broken or new.", "the_trajectory_in_r²SCAN": {"fs": 496, "steps": 230, "the_projectile's_greatest_depth_Å": 0.49, "its_closest_approaches_Å": {"Br": 1.96, "Si": 1.4}, "falls_to_a_lower_electronic_state": ["0.16 eV at 61 fs, of which 0.15 went back into motion"], "what_came_clear": [{"what": "Br", "through": "the top", "clear_after_fs": 292, "from_depths_Å": [-2.1], "kinetic_energy_far_away_eV": 1.89, "degrees_from_the_normal": 49, "cost_of_the_rest_of_its_way_when_taken_out_eV": 0.42}, {"what": "Ar", "through": "the top", "clear_after_fs": 433, "kinetic_energy_far_away_eV": 1.62, "degrees_from_the_normal": 18, "turned_by_degrees": 148, "cost_of_the_rest_of_its_way_when_taken_out_eV": 0.02}], "greatest_kinetic_energy_of_one_of_the_slab's_atoms_eV": {"Si": {"in_the_trajectory": 24.29, "from_a_head-on_collision_of_two_free_atoms": 48.48}, "Br": {"in_the_trajectory": 2.7, "from_a_head-on_collision_of_two_free_atoms": 44.44}}, "where_the_energy_is_at_the_end_eV": {"the_motion_of_all_that_left": 3.51, "the_motion_of_all_that_stayed": 9.14, "potential_energy": 16.14, "taken_up_by_friction": 21.07, "lost_in_changes_of_electronic_state": 0.01, "lost_by_the_total's_error": 0.13}, "some_steps": {"columns": ["fs", "the projectile's depth, Å", "its kinetic energy, eV", "its nearest atom, Å", "the slab's kinetic energy, eV", "the potential energy, eV"], "rows": [[0.8, -5.95, 50.01, "Br 3.87", 0.0, -0.01], [5.0, -5.39, 49.99, "Br 3.30", 0.0, 0.02], [9.2, -4.83, 49.66, "Br 2.78", 0.0, 0.34], [13.4, -4.27, 48.16, "Br 2.33", 0.02, 1.82], [17.7, -3.72, 44.7, "Br 2.02", 0.19, 5.1], [22.2, -3.21, 42.51, "Br 1.98", 0.95, 6.53], [26.7, -2.75, 43.64, "Br 2.24", 1.94, 4.37], [31.2, -2.32, 43.43, "Br 2.28", 2.4, 4.11], [47.9, -0.82, 14.12, "Si 1.40", 11.03, 24.97], [192.5, -0.16, 1.08, "Si 3.27", 10.47, 30.7], [322.7, -2.91, 1.41, "Br 3.36", 15.96, 16.3], [418.1, -5.32, 1.64, "Br 3.96", 11.35, 16.68], [460.1, null, null, null, 9.23, 17.3]]}}, "the_hardest_collision": {"about": "The step with the greatest force on the projectile, before anything had left. Its potential energy counts from the slab at rest and the projectile far away, and is a single point in each method on r²SCAN's structures. ", "fs": 47.9, "depth_Å": -0.82, "nearest_atom": "Si", "distance_Å": 1.4, "r²SCAN_force_eV_per_Å": 64.5, "the_projectile's_kinetic_energy_eV": 14.12, "potential_energy_eV": {"r²SCAN": 24.97, "r²SCAN+rVV10": 24.78, "PBEsol": 23.8, "RPBE": 25.57}, "the_methods'_spread": "1.77 eV, which is 4% of the impact's energy"}, "afterwards": {"about": "The slab was relaxed in r²SCAN to forces of 0.05 eV/Å, which can leave a few tenths of an eV of strain. The lasting energy is that of this slab, and of each atom or group that was taken out, relaxed and at rest, over the untouched slab's and the free projectile's. The other methods' are single points on r²SCAN's structures. One k-point couples the damage to its periodic images, so each method's value includes +0.05 eV, by which a shifted 2×2 mesh changes r²SCAN's on the same structures.", "lasting_energy_eV (negative is downhill)": {"r²SCAN": 3.51, "r²SCAN+rVV10": 3.66, "PBEsol": 3.72, "RPBE": 3.19}, "methods_on_its_sign": "they agree", "starting_places_with_no_like_atom_within_1_Å": "1 Br", "net_moment_before_and_after_μB": [0.0, 1.0]}, "tests": [{"test": "The whole impact again in PBEsol, on the slab relaxed in that at the same lattice", "outcome": "The Ar is reflected, and keeps 1.42 eV (2.8% of its energy). Knocked off the top: Br. Once relaxed, atoms of the slab that have moved by over 1 Å: 5 Si and 1 Br (the deepest began 3.8 Å beneath the host's top), of which 1 took a like atom's place. The furthest move is 4.98 Å. Bonds between its remaining atoms that are broken: 10 Si–Si. New ones: 13 Si–Si (2.29 to 2.75 Å).", "the_projectile's_greatest_depth_Å": 0.78, "the_fastest_recoil_eV": 25.77}, {"test": "The whole impact again in RPBE, on the slab relaxed in that at the same lattice", "outcome": "The Ar is reflected, and keeps 1.98 eV (4.0% of its energy). Knocked off the top: Br. Once relaxed, atoms of the slab that have moved by over 1 Å: 2 Si (the deepest began 1.2 Å beneath the host's top). The furthest move is 2.03 Å. Bonds between its remaining atoms that are broken: 3 Si–Si. New ones: 3 Si–Si (2.38 to 2.48 Å).", "the_projectile's_greatest_depth_Å": 0.44, "the_fastest_recoil_eV": 24.55}], "starting_structure": {"about": "36 atoms at and beneath the first contact, relaxed in r²SCAN. All places are in Cartesian Å, with x and y from the aim, and z from the host's top. The line of flight crosses x = y = 0 at z = 4.09.", "cell": [[10.872, 10.872, 0.0], [-10.872, 10.872, 0.0], [0.0, 0.0, 27.7]], "r²SCAN_gap_on_these_k-points_eV": 1.2, "atoms": ["Br 0.93 0.06 2.10", "Br -1.81 2.79 2.10", "Br -1.79 -2.66 2.10", "Br 3.64 2.78 2.10", "Br 3.63 -2.65 2.10", "Br -4.53 0.07 2.10", "Br 0.91 5.51 2.10", "Br 0.91 -5.36 2.10", "Si 0.41 0.57 0.00", "Si -1.30 2.28 -0.01", "Si -2.31 -2.15 0.00", "Si 3.13 3.29 0.00", "Si -4.01 -0.44 -0.01", "Si 1.42 5.00 -0.01", "Si 4.14 -3.16 -0.01", "Si 1.42 -5.87 -0.01", "Si -0.51 -1.23 -1.20", "Si 2.21 1.49 -1.20", "Si -3.23 -3.94 -1.20", "Si -3.09 1.36 -1.21", "Si -0.38 4.08 -1.21", "Si 2.34 -4.08 -1.21", "Si 5.06 -1.36 -1.21", "Si 0.91 -2.65 -2.45", "Si 3.63 0.07 -2.45", "Si -4.52 2.79 -2.45", "Si -1.80 0.06 -2.69", "Si 0.92 2.78 -2.69", "Si -4.52 -2.66 -2.69", "Si 2.28 -1.29 -3.84", "Si -0.44 -4.01 -3.84", "Si 4.99 1.42 -3.84", "Si -0.44 1.42 -4.02", "Si -3.16 -1.30 -4.02", "Si 2.28 4.14 -4.02", "Si 0.95 0.03 -5.29"]}, "run_times": ["r²SCAN relaxation in VASP (192 atoms): 1,240 s on 32 vCPUs (AMD EPYC).", "single points of a free atom or molecule in VASP, in several spin states (r²SCAN), 2 runs (1 atoms): 32 to 69 s each on 16 vCPUs (AMD EPYC).", "a leg of a r²SCAN trajectory in VASP, 10 runs (193 atoms): 2,644 to 8,833 s each on 32 vCPUs (AMD EPYC).", "single points in VASP (r²SCAN, r²SCAN+rVV10, PBEsol, RPBE), 3 runs (191 to 193 atoms): 563 to 3,525 s each on 32 vCPUs (AMD EPYC).", "single points of a free atom or molecule in VASP, in several spin states (r²SCAN, r²SCAN+rVV10, PBEsol, RPBE), 2 runs (1 atoms): 54 to 70 s each on 16 vCPUs (AMD EPYC).", "r²SCAN relaxation in VASP, after an impact (191 atoms): 7,650 s on 32 vCPUs (AMD EPYC).", "single point in VASP (r²SCAN), 2 runs (191 to 192 atoms): 621 to 855 s each on 32 vCPUs (AMD EPYC, Intel Xeon).", "r²SCAN single point in VASP, with Bader's charges by critic2 (192 atoms): 284 s on 32 vCPUs (AMD EPYC).", "PBEsol relaxation in VASP (192 atoms): 973 s on 32 vCPUs (AMD EPYC).", "single points of a free atom or molecule in VASP, in several spin states (PBEsol), 2 runs (1 atoms): 13 to 59 s each on 16 vCPUs (AMD EPYC, Intel Xeon).", "a leg of a PBEsol trajectory in VASP, 6 runs (193 atoms): 4,560 to 7,650 s each on 32 vCPUs (AMD EPYC).", "PBEsol relaxation in VASP, after an impact (191 atoms): 5,407 s on 32 vCPUs (AMD EPYC).", "RPBE relaxation in VASP (192 atoms): 1,505 s on 32 vCPUs (AMD EPYC).", "single points of a free atom or molecule in VASP, in several spin states (RPBE), 2 runs (1 atoms): 19 to 24 s each on 16 vCPUs (AMD EPYC, Intel Xeon).", "a leg of a RPBE trajectory in VASP, 6 runs (193 atoms): 3,402 to 7,533 s each on 32 vCPUs (AMD EPYC, Intel Xeon).", "RPBE relaxation in VASP, after an impact (191 atoms): 1,400 s on 32 vCPUs (AMD EPYC)."]}